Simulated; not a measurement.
{"material": "I4/mmm Bi₂O₂Te(103) on R-3m RbPrSe₂(10-11)", "family": "junctions of semiconductors and insulators", "design": {"substrate": "RbPrSe2", "film": "Bi2O2Te", "fit": 1}, "method": "One abrupt interface between two stoichiometric slabs in vacuum, at 0 K, with the film strained to the substrate. Indices are on the axes of each space group's standard setting. Each crystal was relaxed beforehand in r²SCAN+rVV10 in VASP. The learned potential PET-MAD ranked its faces and endings, and with D3 chose the arrangement, and but for magnetic metals and some other magnets set the film's thinning and inner displacements and each slab's far face, which DFT holds as they are. r²SCAN+rVV10 in our DFT code (PAW, 480 eV, dipole correction) relaxed up to 6 Å on each side of the interface, and the same atoms of each slab alone, for up to three pairs of endings. The values are those of the pair with the highest work of separation less the cost of its two cuts, which is the potential's less what the bare slabs gain in DFT. Band edges are those of the unstrained bulk crystals in HSE06, plus any spin–orbit shift, lined up by the atoms' potentials in each slab's middle, and followed to the interface along any field there. The spin–orbit shifts of Bi₂O₂Te are HSE06's own, on that build. They're how far the whole zone's edges move, against the mean potential, when the coupling is turned on. The spin–orbit shifts of RbPrSe₂ are from r²SCAN in VASP. A bare slab's levels follow its field only until a band edge reaches the Fermi level, but the dipole follows it all the way, as the joined cell's levels do.", "check_against_measurements": {"summary": "The valence offsets were compared with published measurements on 103 pairs, whatever face was measured, and the conduction offsets on 40, many of them derived from measured gaps. They were 0.91 and 0.93 eV off (root mean square). Half of the valence offsets were within 0.38 eV, but 19 missed by over 1 eV, and the worst by 3.9 eV. Sorted afterwards, those with a face that is said to be made neutral by a partly filled plane, or with a warning of a field, did no better than predicting no change, and those with a gap of over 6 eV were about 1.2 eV off. The work and the dipole are unchecked. About a fifth of the library was added after this comparison: most of its magnets, ordered alloys and semimetals, every crystal of over 24 atoms, and those with Pr, Nd or a noble gas.", "properties": {"valence offset": {"bar": "missed, with a mean error in a change of 0.92 eV, against a bar of 0.35 and 1.76 for predicting no change", "least_change_taken_as_resolved": "0.95 eV"}, "conduction offset": {"bar": "missed, with a mean error in a change of 0.70 eV, against a bar of 0.35 and 1.42 for predicting no change", "least_change_taken_as_resolved": "0.95 eV"}}}, "known_limit": "Our DFT code often warns that a k-mesh, which is shifted off Γ, lacks the crystal's symmetry. For 107 bulk crystals with that warning, the HSE06 gaps were within 0.1 eV of VASP's. Its effect on the slabs is untested.", "warnings": ["The 4f electrons of Pr are held in the core, as for a trivalent atom, by pslibrary's PAW files with an added f projector that was set by agreement with VASP.", "In real RbPrSe₂, 4f levels can lie inside this gap, which may then be narrower, and neither code has them.", "Nothing tests how far the two crystals would react in time, or whether this interface could be grown. Other faces, endings or oxygen contents can give very different values."], "caution": "Some of these results are doubtful; see the notes after them.", "substrate": {"formula": "RbPrSe2", "space_group": "R-3m", "lattice_lengths_A": [4.378, 4.378, 23.768], "face": "(10-11)", "cells_in_the_ending": 2, "outer_planes_before_relaxing": "Rb, Se₂ at 0.9 Å, Pr₂ at 1.9 Å, Se₂ at 2.9 Å", "on_the_relaxed_bare_face": "each element's outermost atom lies at a depth of 0.0 Å for Rb, 0.9 Å for Se and 2.1 Å for Pr", "hse06_gap_eV": 2.51, "r2scan_rvv10_gap_without_spin_orbit_coupling_eV": 2.19, "spin_orbit_coupling_included": true, "bare_ionisation_energy_eV": 4.66, "bare_electron_affinity_eV": 2.15}, "film": {"formula": "Bi2O2Te", "space_group": "I4/mmm", "lattice_lengths_A": [3.98, 3.98, 12.696], "face": "(103)", "cells_in_the_ending": 1, "outer_planes_before_relaxing": "O, Bi₂Te at 0.7 Å, O at 1.4 Å, O at 2.9 Å", "on_the_relaxed_bare_face": "each element's outermost atom lies at a depth of 0.0 Å for O, 0.6 Å for Bi and 0.6 Å for Te", "note": "The lattice lengths are the unstrained crystal's, and the bare levels the strained film's.", "hse06_gap_eV": 0.1, "r2scan_rvv10_gap_without_spin_orbit_coupling_eV": 0.18, "spin_orbit_coupling_included": true, "bare_ionisation_energy_eV": 4.76, "bare_electron_affinity_eV": 4.67}, "fit": "2 cells of Bi₂O₂Te(103) on 2 of RbPrSe₂(10-11), with [010] along [01-1-1], in 70.2 Å² and 120 atoms; the film is strained by +4.7% and −3.3% in the plane and −0.3% along its normal", "values": {"valence_offset_eV": 0.78, "conduction_offset_eV": -1.64, "work_of_separation_J_per_m2": 0.77, "shortest_distance_across_A": 2.32, "interface_dipole_eV": 0.98, "alignment": "straddling (type I), with the lower conduction edge in Bi₂O₂Te and the higher valence edge in Bi₂O₂Te"}, "standard_errors": {}, "definitions": {"valence_offset_eV": "The film's valence edge less the substrate's.", "conduction_offset_eV": "The film's conduction edge less the substrate's.", "work_of_separation_J_per_m2": "The energy to part the interface into two relaxed slabs, with the film still strained.", "shortest_distance_across_A": "The shortest distance between an atom of the substrate and one of the film.", "interface_dipole_eV": "How far joining raises the film's levels against the substrate's, from where a common vacuum level puts them."}, "search": ["the learned potential PET-MAD, with D3's dispersion, relaxed 32 placings, and has a work of separation of 0.80 J/m² for this one", "RbPrSe₂(10-11) is made neutral by a partly filled outer plane, and ends, before relaxing and in 2 cells of its face, in Rb, Se₂ at 0.9 Å, Pr₂ at 1.9 Å, Se₂ at 2.9 Å", "Bi₂O₂Te ends, before relaxing and in one cell of its face, in O, Bi₂Te at 0.7 Å, O at 1.4 Å, O at 2.9 Å", "the potential has no spin, and was given La in place of Pr"], "other_endings": [], "bonding": "shortest distance across 2.32 Å (O–Pr, the film's atom first); contacts within 1.17 times their covalent radii and 0.7 Å of both atoms' shortest: O–Pr 1.4 per nm² at 2.32 Å, Bi–Se 2.8 per nm² at 2.79–2.85 Å, Te–Rb 2.8 per nm² at 3.27–3.93 Å, Te–Pr 1.4 per nm² at 3.33 Å, Bi–Rb 1.4 per nm² at 3.61 Å", "structure": {"cell_A": [[-2.189, 8.023, 0.0], [-8.756, 0.0, 0.0], [0.0, 0.0, 56.0]], "symbols": "Rb Se Se Pr Pr Se Se Rb Rb Se Se Pr Pr Se Se Rb Rb Se Se Pr Pr Se Se Rb Rb Se Se Pr Pr Se Se Rb Rb Se Se Pr Pr Se Se Rb O Bi Te Bi O O Bi Te Bi O O Bi Te Bi O O Bi Te Bi O O Bi Te Bi O O Bi Te Bi O O Bi Te Bi O O Bi Te Bi O O Bi Te Bi O O Bi Te Bi O O Bi Te Bi O O Bi Te Bi O O Bi Te Bi O O Bi Te Bi O O Bi Te Bi O O Bi Te Bi O", "substrate_atoms": 40, "positions_from_the_learned_potential_A": [[-4.41, 5.21, 7.21], [-2.23, 7.54, 8.12], [-6.53, 7.6, 8.09], [-6.58, 1.02, 9.21], [-2.17, 1.11, 9.26], [-4.4, 3.04, 10.06], [-8.73, 2.97, 10.12], [-2.14, 5.52, 10.92], [-6.61, 5.54, 10.9], [-6.56, 0.04, 11.95], [-2.2, 0.04, 11.96], [-4.38, 1.92, 12.9], [-8.76, 1.92, 12.9], [-2.19, 3.72, 13.9], [-6.57, 3.72, 13.9], [-8.76, 6.23, 14.78], [-4.38, 6.23, 14.78], [-4.38, 0.72, 15.66], [-8.76, 0.72, 15.66], [-2.19, 2.52, 16.65], [-6.57, 2.52, 16.65], [-8.76, 4.32, 17.64], [-4.38, 4.32, 17.64], [-6.57, 6.83, 18.52], [-2.19, 6.83, 18.52], [-2.19, 1.31, 19.4], [-6.57, 1.31, 19.4], [-8.76, 3.11, 20.47], [-4.37, 3.16, 20.41], [-6.57, 4.94, 21.47], [-2.19, 4.87, 21.45], [-4.28, 7.42, 22.27], [-8.83, 7.41, 22.29], [-8.72, 1.86, 23.23], [-4.4, 1.94, 23.07], [-6.58, 3.65, 24.21], [-2.18, 3.54, 24.39], [-4.35, 5.48, 25.09], [-8.81, 5.46, 25.09], [-6.53, 7.93, 25.42], [-8.14, 2.38, 48.79], [-1.44, 1.9, 48.22], [-5.62, 7.2, 48.17], [-6.78, 0.97, 48.02], [-0.12, 0.04, 47.46], [-1.76, 1.72, 46.01], [-3.93, 1.11, 45.54], [-7.08, 2.42, 45.35], [-2.65, 7.96, 45.19], [-4.77, 7.39, 44.64], [-4.35, 1.02, 43.18], [-6.5, 0.44, 42.56], [-0.93, 1.88, 42.48], [-5.18, 7.31, 42.37], [-6.25, 2.72, 41.76], [-6.92, 0.39, 40.29], [-2.5, 7.84, 39.67], [-3.5, 1.25, 39.59], [-6.65, 2.67, 39.48], [-8.82, 2.09, 38.88], [-2.92, 7.79, 37.4], [-5.07, 7.21, 36.78], [-6.07, 0.62, 36.7], [-9.22, 2.04, 36.59], [-2.63, 1.46, 35.99], [-5.49, 7.16, 34.51], [-6.54, 2.57, 33.89], [-10.82, 8.02, 33.81], [-3.03, 1.41, 33.7], [-5.2, 0.84, 33.1], [-6.93, 2.47, 31.61], [-9.07, 2.03, 31.04], [-4.58, 7.31, 30.9], [-5.61, 0.68, 30.87], [-7.73, 0.17, 30.14], [-0.66, 1.84, 28.79], [-2.69, 1.54, 28.16], [-7.22, 6.63, 28.33], [-8.18, 0.1, 27.97], [-3.78, 7.76, 27.39], [-9.24, 6.39, 48.79], [-2.53, 5.91, 48.22], [-4.53, 3.19, 48.17], [-7.88, 4.99, 48.02], [-1.22, 4.05, 47.46], [-2.85, 5.73, 46.01], [-5.03, 5.12, 45.54], [-8.17, 6.43, 45.35], [-1.55, 3.95, 45.19], [-3.67, 3.38, 44.64], [-5.44, 5.03, 43.18], [-7.59, 4.45, 42.56], [-2.02, 5.89, 42.48], [-4.08, 3.3, 42.37], [-7.34, 6.73, 41.76], [-8.01, 4.4, 40.29], [-1.4, 3.83, 39.67], [-4.59, 5.26, 39.59], [-7.74, 6.68, 39.48], [-9.91, 6.1, 38.88], [-1.82, 3.78, 37.4], [-3.97, 3.2, 36.78], [-7.16, 4.63, 36.7], [-10.31, 6.05, 36.59], [-3.72, 5.47, 35.99], [-4.39, 3.15, 34.51], [-7.64, 6.58, 33.89], [-9.73, 4.0, 33.81], [-4.12, 5.43, 33.7], [-6.29, 4.85, 33.1], [-8.02, 6.54, 31.66], [-10.29, 5.85, 30.84], [-3.51, 3.34, 30.7], [-6.68, 4.84, 30.85], [-8.8, 4.18, 30.25], [-1.93, 5.89, 28.59], [-4.21, 5.69, 27.88], [-6.26, 2.7, 27.38], [-8.94, 4.26, 27.72], [-2.19, 2.84, 26.55]], "relaxed_positions_A": [[-4.41, 5.21, 7.21], [-2.23, 7.54, 8.12], [-6.53, 7.6, 8.09], [-6.58, 1.02, 9.21], [-2.17, 1.11, 9.26], [-4.4, 3.04, 10.06], [-8.73, 2.97, 10.12], [-2.14, 5.52, 10.92], [-6.61, 5.54, 10.9], [-6.56, 0.04, 11.95], [-2.2, 0.04, 11.96], [-4.38, 1.92, 12.9], [-8.76, 1.92, 12.9], [-2.19, 3.72, 13.9], [-6.57, 3.72, 13.9], [-8.76, 6.23, 14.78], [-4.38, 6.23, 14.78], [-4.38, 0.72, 15.66], [-8.76, 0.72, 15.66], [-2.19, 2.52, 16.65], [-6.57, 2.52, 16.65], [-8.76, 4.32, 17.64], [-4.38, 4.32, 17.64], [-6.57, 6.83, 18.52], [-2.19, 6.83, 18.52], [-2.19, 1.31, 19.4], [-6.57, 1.31, 19.4], [-8.77, 3.11, 20.42], [-4.37, 3.14, 20.37], [-6.57, 4.93, 21.44], [-2.19, 4.86, 21.42], [-4.28, 7.41, 22.24], [-8.85, 7.39, 22.24], [-8.73, 1.86, 23.18], [-4.41, 1.92, 23.04], [-6.59, 3.64, 24.13], [-2.19, 3.52, 24.29], [-4.34, 5.46, 25.06], [-8.82, 5.43, 25.04], [-6.55, 7.88, 25.37], [-8.16, 2.38, 48.79], [-1.45, 1.89, 48.22], [-5.63, 7.2, 48.17], [-6.79, 0.97, 48.01], [-0.14, 0.03, 47.45], [-1.77, 1.72, 46.01], [-3.94, 1.11, 45.54], [-7.09, 2.41, 45.35], [-2.66, 7.96, 45.18], [-4.78, 7.39, 44.64], [-4.36, 1.02, 43.18], [-6.51, 0.44, 42.56], [-0.94, 1.87, 42.47], [-5.19, 7.3, 42.37], [-6.26, 2.71, 41.76], [-6.93, 0.39, 40.29], [-2.51, 7.83, 39.67], [-3.51, 1.24, 39.58], [-6.66, 2.67, 39.48], [-8.83, 2.09, 38.87], [-2.93, 7.78, 37.4], [-5.08, 7.21, 36.78], [-6.08, 0.62, 36.7], [-9.23, 2.04, 36.59], [-2.64, 1.46, 35.98], [-5.5, 7.16, 34.51], [-6.55, 2.57, 33.89], [-10.84, 8.01, 33.81], [-3.04, 1.41, 33.7], [-5.21, 0.83, 33.1], [-6.92, 2.46, 31.59], [-9.05, 1.98, 31.0], [-4.59, 7.32, 30.92], [-5.59, 0.64, 30.87], [-7.73, 0.19, 30.11], [-0.65, 1.83, 28.75], [-2.66, 1.53, 28.07], [-7.23, 6.62, 28.3], [-8.15, 0.07, 27.95], [-3.78, 7.74, 27.36], [-9.25, 6.39, 48.79], [-2.54, 5.9, 48.22], [-4.54, 3.18, 48.17], [-7.89, 4.98, 48.01], [-1.23, 4.05, 47.45], [-2.87, 5.73, 46.01], [-5.04, 5.12, 45.54], [-8.19, 6.42, 45.35], [-1.57, 3.95, 45.18], [-3.68, 3.38, 44.64], [-5.45, 5.03, 43.18], [-7.6, 4.45, 42.56], [-2.04, 5.88, 42.47], [-4.09, 3.29, 42.37], [-7.35, 6.73, 41.76], [-8.02, 4.4, 40.29], [-1.42, 3.82, 39.67], [-4.6, 5.25, 39.58], [-7.76, 6.68, 39.48], [-9.92, 6.1, 38.87], [-1.83, 3.77, 37.4], [-3.98, 3.19, 36.78], [-7.17, 4.63, 36.7], [-10.32, 6.05, 36.59], [-3.74, 5.47, 35.98], [-4.4, 3.15, 34.51], [-7.65, 6.58, 33.89], [-9.74, 4.0, 33.81], [-4.14, 5.42, 33.7], [-6.3, 4.84, 33.1], [-8.03, 6.53, 31.65], [-10.3, 5.76, 30.8], [-3.52, 3.32, 30.67], [-6.69, 4.82, 30.85], [-8.8, 4.16, 30.24], [-1.94, 5.87, 28.56], [-4.23, 5.68, 27.84], [-6.28, 2.69, 27.3], [-8.95, 4.2, 27.61], [-2.08, 2.84, 26.51]], "largest_force_eV_per_A": 0.024}, "notes_on_the_results": {"warnings": ["RbPrSe₂'s bare levels, and so the dipole, are those of its partly filled plane, and may be far from a real surface's. So may the line-up, where the crystals hardly bond.", "Spin–orbit coupling may close or invert Bi₂O₂Te's gap, so its edges may be out by a few tenths of an eV.", "The joined cell has rearranged, moving an atom of O in Bi₂O₂Te by 1.3 Å, and another search could end elsewhere.", "The comparison with measurements had no search of the whole zone, and took every spin–orbit shift from r²SCAN, so it doesn't test how the edges of Bi₂O₂Te are found here."]}, "run_times": ["structure search with the learned potential PET-MAD and D3 (120 atoms): 222 s on 16 vCPUs (AMD EPYC).", "r²SCAN+rVV10 potentials and edges of a bulk crystal in our DFT code, 2 runs (4 to 5 atoms): 5 to 6 s each on 16 vCPUs (AMD EPYC, Intel Xeon).", "HSE06 band edges of a bulk crystal in our DFT code (4 atoms): 21 s on 16 vCPUs (AMD EPYC).", "HSE06 band edges of a bulk crystal in our DFT code (5 atoms): 6 s on 16 vCPUs (AMD EPYC).", "r²SCAN+rVV10 relaxation of a slab in our DFT code, 3 runs (40 to 120 atoms): 49 to 474 s each on 16 vCPUs (Intel Xeon).", "r²SCAN+rVV10 single point of a slab in our DFT code, 3 runs (40 to 120 atoms): 36 to 396 s each on 16 vCPUs (AMD EPYC, Intel Xeon).", "HSE06 band edges of RbPrSe₂, at listed points and over the zone, in our DFT code (4 atoms): 14 s on 16 vCPUs (Intel Xeon).", "HSE06 band edges of Bi₂O₂Te, at listed points and over the zone, in our DFT code (5 atoms): 12 s on 16 vCPUs (AMD EPYC).", "HSE06 band edges of Bi₂O₂Te over the zone, without and with spin–orbit coupling, each started from r²SCAN, in our DFT code (5 atoms): 234 s on 16 vCPUs (Intel Xeon)."]}